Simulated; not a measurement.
{"reaction": "Cu(dmap)2 + H2O2 → Cu(dmap)(OOH) + Hdmap", "what": "Protolysis in the gas: the OOH of H2O2 takes the place of dmap on Cu, and that leaves with its H.", "abbreviations": {"Hdmap": "1-dimethylamino-2-propanol, C5H13NO", "dmap": "1-dimethylamino-2-propoxide, C5H12NO"}, "about": "One reaction of two uncharged molecules in the gas. The first is a precursor for atomic layer or chemical vapour deposition, a fragment of one or the product of its earlier exchanges, and the other a co-reactant, etchant, by-product or radical that it may meet. Such reactions run where doses overlap, and are only analogues of those on a surface. The reaction was listed by rule, so the same pair may react faster in another way, and its molecules may never have been made. Each is taken as a monomer, though some, such as BH3 and many of Al's, dimerise. Formulas show which atoms are joined, and no multiple bonds.", "method": {"program": "PySCF 2.15.1, in Gaussian basis sets with density fitting. Elements beyond Kr have scalar-relativistic core potentials, and lighter ones no relativity.", "search": "The learned potential OrbMol-v2 searched each molecule's shapes, conformers and spins. It sought the path from random guesses with the bonds half made, and by drawing the free molecules together, and followed each saddle down on both sides. Isomers of one complex are taken to interconvert freely.", "structures": "The lowest few forms of each molecule and the lowest path's saddles were relaxed in ωB97X-D3(BJ), in def2-TZVP with def2-SVP on C and H. So were that path's intermediates, and the reactants' complex and the deepest one where the potential binds them by over 34 kJ/mol, in one whole spin. That functional also gave the harmonic vibrations (by finite differences), the dipoles, the Mayer bond orders and the Hirshfeld charges, whose free atoms are spherical, spin-restricted Hartree–Fock ones.", "energies": "Single points on those structures in def2-TZVPD, with no counterpoise correction. ωB97M-V is the main method, and each molecule has the spin that is lowest in it. Open shells are unrestricted, and so is a singlet saddle, pair's complex or molecule with a partly filled d shell, where ωB97X-D3(BJ) finds that lower. Those states were tested for stability only in that functional, from which the others start. The d⁰ molecules of Cr, Ru and Os were tested too, unless a doubt says otherwise, but are taken as open shells only where all four functionals prefer that by 8 kJ/mol or more, since exact exchange favours it. Other singlet molecules are restricted and untested. r²SCAN has no exact exchange, and usually puts barriers too low. Spin–orbit coupling is left out, but for the levels of free O, OH and halogen atoms, which are from separate first-order PBE0 runs in our DFT code.", "thermal_terms": "Ideal gases at 1 bar, of rigid rotors with unscaled harmonic vibrations, each in one conformer. The entropy of modes under about 100 cm⁻¹ is damped by Grimme's formula. All the methods share these terms.", "rates": "Transition-state theory from the free reactants over each saddle, with Eckart's tunnelling. That is in series with their meeting, as hard spheres 5 Å across, and with the products' parting, by detailed balance with such a meeting (or for a single product, with its falling apart at kT/h). They're forward rates, in the limit of high pressure, with any complex in a steady state. An error of 10 kJ/mol changes one eightfold at 300 °C. The shared entropies' error can be tenfold too, and isn't in the spread."}, "known_errors": ["Against measurements on small molecules, ωB97M-V missed three of our five marks. Its reaction enthalpies are off by 7 kJ/mol on average (8%) in 27 cases with no transition metal, which passed, and by 20 (24%) in 14 with one, which missed. Its 16 rates of abstraction are off threefold on average, which passed. Its 12 other rates are off twentyfold, and their changes between like cases by 106%, which missed. The worst are its only two of transition metals: Ti(NMe2)4 with NH3 is ten million times too slow, for no known reason, and Fe(CO)4 with H2, which changes spin, 20,000 times too fast. Its 20 activation energies are off by 7 kJ/mol (42%), which missed. In that order CCSD(T), which lacks that Ti case, is off by 6%, 16%, elevenfold, eightfold and 21%. Four more cases have no calculated rate. Nearly all the rates are of silanes and germanes, and none is of Mo, W, Ru, Rh or Ir, nor of an exchange between centres, a silylation, an addition to an oxo or a transfer of O.", "In 47 random cases with a rate, most of them small, a separate search from other random starts gave one over ten times higher in 1 (2%), by 300,000 times, and over ten times lower in 2.", "DFT refines only the potential's lowest saddle for a stage, unless that fails. "], "molecules": {"Cu(dmap)2": {"spin": "doublet", "reacting_bonds": ["Cu–O 1.88 Å, order 0.75; summed over that group's 2 donor atoms, 1.17"], "charges_e": ["Cu +0.57"], "dipole_D": 0.18, "symmetry_number": 2}, "H2O2": {"spin": "singlet", "reacting_bonds": ["H–O 0.97 Å, order 0.98"], "dipole_D": 1.85, "symmetry_number": 2}, "Cu(dmap)(OOH)": {"spin": "doublet", "reacting_bonds": ["Cu–O 1.85 Å, order 0.72; summed over that group's 2 donor atoms, 0.99"], "charges_e": ["Cu +0.58"], "dipole_D": 4.2, "symmetry_number": 1}, "Hdmap": {"spin": "singlet", "reacting_bonds": ["H–O 0.97 Å, order 0.96"], "dipole_D": 2.67, "symmetry_number": 1}}, "reaction_enthalpy_at_298_K_kJ_mol": {"ωB97M-V": 66.4, "PW6B95-D3(BJ)": 61.6, "PBE0-D3(BJ)": 62.6, "r²SCAN-D4": 58.8, "range": "7.6 kJ/mol, 12% of their mean size", "signs": "agree"}, "of_which_zero_point_kJ_mol": -0.1, "reaction_entropy_at_298_K_J_mol_K": 48.8, "ωB97M-V_reaction_free_energy_at_1_bar_kJ_mol": {"100 °C": 48.3, "200 °C": 43.6, "300 °C": 38.9, "400 °C": 34.2}, "paths": [{"whole_spin": "doublet", "tries": 80, "path": "The lowest found. A lower one may exist.", "stages": [{"no_barrier": "On the potential the free products can fall together into the reactants' complex with no barrier. ωB97X-D3(BJ) single points at 19 places on that approach, from +0 to -138 kJ/mol over those molecules in their lowest spins, show none over 4 kJ/mol, though one between two of them wouldn't show, and that functional and basis tend to bind more than ωB97M-V does."}], "lowest_complexes_found": [{"what": "the reactants' complex", "enthalpy_over_the_free_reactants_at_298_K_kJ_mol": {"ωB97M-V": -64.8, "PW6B95-D3(BJ)": -59.7, "PBE0-D3(BJ)": -62.0, "r²SCAN-D4": -65.8, "range": "6.1 kJ/mol, 10% of their mean size", "signs": "agree"}, "entropy_at_298_K_J_mol_K": -163.8, "parting": ["Cu–O 1.92 Å, order 0.62; summed over that group's 2 donor atoms, 1.02", "H–O 1.02 Å, order 0.85"], "forming": ["Cu–O 2.60 Å, order 0.09; summed over that group's 2 donor atoms, 0.13", "H–O 1.59 Å, order 0.17"], "charge_on_the_first_reactants_atoms_e": 0.09, "spin_on_them": 1.0}]}], "rates": {"no_saddle": "The methods enter only by the reaction's free energy, so their agreement says nothing of the rate's error.", "°C": [100, 200, 300, 400], "log10_rate_constant_cm3_per_molecule_and_s": {"ωB97M-V": [-16.3, -14.3, -13.0, -12.1], "PW6B95-D3(BJ)": [-15.7, -13.8, -12.6, -11.7], "PBE0-D3(BJ)": [-15.8, -13.9, -12.7, -11.8], "r²SCAN-D4": [-15.3, -13.5, -12.3, -11.5], "range": [1.0, 0.8, 0.7, 0.6]}, "ωB97M-V_log10_chance_per_collision": [-6.9, -5.0, -3.7, -2.8], "ωB97M-V_limited_at_300_°C_by": "the products' parting, so this is only a ceiling, and the need to line up can make the real rate far lower"}, "run_times": ["search over shapes, conformers and spins, with the learned potential OrbMol-v2 (39 atoms): 197 s on 16 vCPUs (AMD EPYC).", "ωB97X-D3(BJ) relaxations and vibrations, and single points in four functionals, in PySCF (39 atoms): 6,426 s on 32 vCPUs (AMD EPYC).", "search over shapes, conformers and spins, with the learned potential OrbMol-v2, 3 runs (4 to 23 atoms): 14 to 96 s each on 4 vCPUs (AMD EPYC).", "ωB97X-D3(BJ) relaxations and vibrations, and single points in four functionals, in PySCF (4 atoms): 23 s on 4 vCPUs (AMD EPYC).", "ωB97X-D3(BJ) relaxations and vibrations, and single points in four functionals, in PySCF (23 atoms): 3,297 s on 16 vCPUs (AMD EPYC).", "ωB97X-D3(BJ) relaxations and vibrations, and single points in four functionals, in PySCF (20 atoms): 757 s on 8 vCPUs (AMD EPYC).", "search for a reaction's path, with the learned potential OrbMol-v2 (43 atoms): 2,946 s on 16 vCPUs (AMD EPYC).", "ωB97X-D3(BJ) single points along a path, in PySCF (43 atoms): 3,745 s on 32 vCPUs (AMD EPYC).", "ωB97X-D3(BJ) relaxation of a complex, its vibrations, and single points in four functionals, in PySCF (43 atoms): 15,855 s on 32 vCPUs (Intel Xeon)."]}